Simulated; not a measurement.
{"series": "The ideal strength of bcc W in tension along [1 0 0], with a guest on 1 of 16 W sites", "what_changes": "the guest", "about": "These values are gathered from the members' own records, and the series may have further members that aren't given here. A pair of members is compared in the methods that have both. The methods disagree on it if two put it in opposite orders, each by more than any stated margin, and it's otherwise too close to tell if one is within that margin. Signs are counted likewise. A percentage is null where the mean size is within the margin. Agreement between methods doesn't show that they're right.", "quantities": [{"quantity": "the peak stress, in GPa", "methods_and_checks": ["The ideal strength is the first peak of the true stress against the engineering strain, along a path that keeps the cell's periodicity and the symmetry that the load leaves. It is an upper bound for a crystal with no defects, and real ones usually fail far below it. But where a guest's first peak comes at under 65% of the strain of the pure host's, its path is followed on, and a clearly higher peak is given in its place, unless the cell keeps a strain of over 5% along the load, or a change in energy of over 0.2 eV, once it's unloaded from there. Each functional followed its own path in VASP 6.6.1 (a patched build). Earlier instabilities were tested only in the pure host. Values of this sort haven't been checked against measurements."], "members": [{"member": "Li", "r2SCAN": 28.2, "PBEsol": 26.3, "RPBE": 24.1}, {"member": "Be", "r2SCAN": 26.7, "PBEsol": 25.1, "RPBE": 22.9}, {"member": "Mg", "r2SCAN": 27.9, "PBEsol": 26.0, "RPBE": 23.7}, {"member": "Al", "r2SCAN": 27.6, "PBEsol": 25.7, "RPBE": 23.5}, {"member": "Si", "r2SCAN": 26.6, "PBEsol": 24.6, "RPBE": 22.5}, {"member": "P", "r2SCAN": 25.8, "PBEsol": 24.0, "RPBE": 22.0}, {"member": "S", "note": "The guest's cell distorts with no load, and only one of that distortion's orientations to the load was followed.", "r2SCAN": 23.3, "PBEsol": 22.8, "RPBE": 20.1}, {"member": "Ca", "r2SCAN": 27.7, "PBEsol": 26.7, "RPBE": 23.7}, {"member": "Sc", "r2SCAN": 31.3, "PBEsol": 29.5, "RPBE": 26.8}, {"member": "Ti", "r2SCAN": 33.5, "PBEsol": 31.1, "RPBE": 28.6}, {"member": "V", "r2SCAN": 33.1, "PBEsol": 30.4, "RPBE": 28.0}, {"member": "Cr", "note": "At the highest stress, r²SCAN has a state with moments of up to 1.68 μB that is 2.0 meV an atom lower. On the same structure its stress is about 31.2 GPa, against 31.5 without spin.", "r2SCAN": 31.5, "PBEsol": 28.9, "RPBE": 26.7}, {"member": "Mn", "note": "In PBEsol the cell's moment is 1.6 μB with no load and 2.1 at the highest stress, where r²SCAN starts with 2.8, so it may follow another magnetic state.", "r2SCAN": 29.4, "PBEsol": 26.7, "RPBE": 24.8}, {"member": "Fe", "r2SCAN": 28.5, "PBEsol": 26.1, "RPBE": 24.1}, {"member": "Co", "r2SCAN": 27.8, "PBEsol": 24.8, "RPBE": 23.2}, {"member": "Ni", "r2SCAN": 26.2, "PBEsol": 23.6, "RPBE": 22.0}, {"member": "Cu", "r2SCAN": 25.4, "PBEsol": 23.3, "RPBE": 21.5}, {"member": "Zn", "r2SCAN": 25.6, "PBEsol": 23.8, "RPBE": 21.8}, {"member": "Ga", "r2SCAN": 25.8, "PBEsol": 24.0, "RPBE": 21.9}, {"member": "Ge", "r2SCAN": 25.6, "PBEsol": 23.7, "RPBE": 21.7}, {"member": "As", "r2SCAN": 25.6, "PBEsol": 23.7, "RPBE": 21.7}, {"member": "Se", "r2SCAN": 26.6, "PBEsol": 25.1, "RPBE": 22.9}, {"member": "Y", "r2SCAN": 28.0, "PBEsol": 26.5, "RPBE": 23.9}, {"member": "Zr", "r2SCAN": 30.9, "PBEsol": 28.9, "RPBE": 26.4}, {"member": "Nb", "r2SCAN": 32.6, "PBEsol": 30.2, "RPBE": 27.8}, {"member": "Mo", "r2SCAN": 32.3, "PBEsol": 29.8, "RPBE": 27.4}, {"member": "Ru", "r2SCAN": 28.5, "PBEsol": 25.9, "RPBE": 23.8}, {"member": "Rh", "r2SCAN": 26.0, "PBEsol": 23.3, "RPBE": 21.5}, {"member": "Pd", "r2SCAN": 24.7, "PBEsol": 21.9, "RPBE": 20.4}, {"member": "Ag", "r2SCAN": 24.1, "PBEsol": 21.6, "RPBE": 20.0}, {"member": "Cd", "r2SCAN": 24.1, "PBEsol": 21.9, "RPBE": 20.0}, {"member": "In", "r2SCAN": 24.5, "PBEsol": 22.3, "RPBE": 20.4}, {"member": "Sn", "r2SCAN": 24.8, "PBEsol": 22.6, "RPBE": 20.7}, {"member": "Sb", "r2SCAN": 25.1, "PBEsol": 22.8, "RPBE": 20.8}, {"member": "Te", "r2SCAN": 24.8, "PBEsol": 22.7, "RPBE": 20.8}, {"member": "La", "r2SCAN": 25.2, "PBEsol": 24.3, "RPBE": 21.4}, {"member": "Hf", "r2SCAN": 31.5, "PBEsol": 29.3, "RPBE": 26.7}, {"member": "Ta", "r2SCAN": 32.7, "PBEsol": 30.2, "RPBE": 27.8}, {"member": "Re", "note": "PBEsol gave no result. The electrons didn't converge.", "r2SCAN": 31.0, "RPBE": 26.3}, {"member": "Os", "r2SCAN": 28.6, "PBEsol": 26.1, "RPBE": 24.0}, {"member": "Ir", "r2SCAN": 25.6, "PBEsol": 23.1, "RPBE": 21.3}, {"member": "Pt", "r2SCAN": 23.3, "PBEsol": 20.6, "RPBE": 19.1}, {"member": "Au", "note": "The functionals peak at very different strains, so they may not fail in the same way.", "r2SCAN": 22.7, "PBEsol": 19.9, "RPBE": 18.6}, {"member": "Pb", "r2SCAN": 23.1, "PBEsol": 20.7, "RPBE": 19.2}, {"member": "Bi", "r2SCAN": 23.2, "PBEsol": 21.0, "RPBE": 19.2}], "agreement": {"margin": 0.2, "all methods": {"on_each_member's_sign": {"agree": 45, "disagree": 0}, "on_each_pair's_order": {"agree": 884, "disagree": 27, "too_close_to_tell": 79}}, "RPBE against r2SCAN": {"on_each_member's_sign": {"agree": 45, "disagree": 0}, "on_each_pair's_order": {"agree": 910, "disagree": 2, "too_close_to_tell": 78}, "mean_difference": -4.25, "mean_absolute_difference_as_percent_of_the_mean_size": 15.6, "mean_absolute_difference_in_changes_between_members_as_percent_of_their_mean_size": 13.1}, "PBEsol against r2SCAN": {"on_each_member's_sign": {"agree": 44, "disagree": 0}, "on_each_pair's_order": {"agree": 842, "disagree": 27, "too_close_to_tell": 77}, "mean_difference": -2.15, "mean_absolute_difference_as_percent_of_the_mean_size": 7.9, "mean_absolute_difference_in_changes_between_members_as_percent_of_their_mean_size": 16.7}}}, {"quantity": "the peak stress's change from the pure host's, in per cent", "methods_and_checks": ["The ideal strength is the first peak of the true stress against the engineering strain, along a path that keeps the cell's periodicity and the symmetry that the load leaves. It is an upper bound for a crystal with no defects, and real ones usually fail far below it. But where a guest's first peak comes at under 65% of the strain of the pure host's, its path is followed on, and a clearly higher peak is given in its place, unless the cell keeps a strain of over 5% along the load, or a change in energy of over 0.2 eV, once it's unloaded from there. Each functional followed its own path in VASP 6.6.1 (a patched build). Earlier instabilities were tested only in the pure host. Values of this sort haven't been checked against measurements."], "members": [{"member": "Li", "r2SCAN": -12.8, "PBEsol": -12.0, "RPBE": -12.0}, {"member": "Be", "r2SCAN": -17.3, "PBEsol": -16.0, "RPBE": -16.3}, {"member": "Mg", "r2SCAN": -13.7, "PBEsol": -13.0, "RPBE": -13.6}, {"member": "Al", "r2SCAN": -14.6, "PBEsol": -13.8, "RPBE": -14.4}, {"member": "Si", "r2SCAN": -17.6, "PBEsol": -17.6, "RPBE": -17.8}, {"member": "P", "r2SCAN": -20.1, "PBEsol": -19.4, "RPBE": -19.8}, {"member": "S", "note": "The guest's cell distorts with no load, and only one of that distortion's orientations to the load was followed.", "r2SCAN": -28.0, "PBEsol": -23.4, "RPBE": -26.7}, {"member": "Ca", "r2SCAN": -14.4, "PBEsol": -10.6, "RPBE": -13.5}, {"member": "Sc", "PBEsol": -1.0}, {"member": "Ti"}, {"member": "V"}, {"member": "Cr", "note": "At the highest stress, r²SCAN has a state with moments of up to 1.68 μB that is 2.0 meV an atom lower. On the same structure its stress is about 31.2 GPa, against 31.5 without spin.", "PBEsol": -3.0}, {"member": "Mn", "note": "In PBEsol the cell's moment is 1.6 μB with no load and 2.1 at the highest stress, where r²SCAN starts with 2.8, so it may follow another magnetic state.", "r2SCAN": -9.0, "PBEsol": -10.6}, {"member": "Fe", "r2SCAN": -11.9, "PBEsol": -12.5, "RPBE": -12.1}, {"member": "Co", "r2SCAN": -13.9, "PBEsol": -16.8, "RPBE": -15.2}, {"member": "Ni", "r2SCAN": -18.8, "PBEsol": -20.8, "RPBE": -19.8}, {"member": "Cu", "r2SCAN": -21.3, "PBEsol": -21.9, "RPBE": -21.4}, {"member": "Zn", "r2SCAN": -20.7, "PBEsol": -20.1, "RPBE": -20.4}, {"member": "Ga", "r2SCAN": -20.3, "PBEsol": -19.7, "RPBE": -20.1}, {"member": "Ge", "r2SCAN": -20.7, "PBEsol": -20.4, "RPBE": -20.6}, {"member": "As", "r2SCAN": -20.9, "PBEsol": -20.7, "RPBE": -20.9}, {"member": "Se", "r2SCAN": -17.6, "PBEsol": -15.8, "RPBE": -16.4}, {"member": "Y", "r2SCAN": -13.3, "PBEsol": -11.3, "RPBE": -12.8}, {"member": "Zr", "PBEsol": -3.0}, {"member": "Nb", "r2SCAN": 0.8}, {"member": "Mo", "r2SCAN": -0.1, "PBEsol": 0.0, "RPBE": 0.0}, {"member": "Ru", "r2SCAN": -11.9, "PBEsol": -13.3, "RPBE": -13.0}, {"member": "Rh", "r2SCAN": -19.5, "PBEsol": -22.0, "RPBE": -21.4}, {"member": "Pd", "r2SCAN": -23.7, "PBEsol": -26.7, "RPBE": -25.5}, {"member": "Ag", "r2SCAN": -25.4, "PBEsol": -27.6, "RPBE": -27.1}, {"member": "Cd", "r2SCAN": -25.5, "PBEsol": -26.6, "RPBE": -26.9}, {"member": "In", "r2SCAN": -24.3, "PBEsol": -25.1, "RPBE": -25.6}, {"member": "Sn", "r2SCAN": -23.4, "PBEsol": -24.1, "RPBE": -24.5}, {"member": "Sb", "r2SCAN": -22.3, "PBEsol": -23.7, "RPBE": -24.0}, {"member": "Te", "r2SCAN": -23.3, "PBEsol": -23.7, "RPBE": -24.2}, {"member": "La", "r2SCAN": -22.1, "PBEsol": -18.7, "RPBE": -22.0}, {"member": "Hf"}, {"member": "Ta"}, {"member": "Re", "note": "PBEsol gave no result. The electrons didn't converge."}, {"member": "Os", "r2SCAN": -11.6, "PBEsol": -12.5, "RPBE": -12.5}, {"member": "Ir", "r2SCAN": -20.8, "PBEsol": -22.7, "RPBE": -22.3}, {"member": "Pt", "r2SCAN": -27.8, "PBEsol": -31.1, "RPBE": -30.2}, {"member": "Au", "note": "The functionals peak at very different strains, so they may not fail in the same way.", "r2SCAN": -29.7, "PBEsol": -33.4, "RPBE": -32.1}, {"member": "Pb", "r2SCAN": -28.5, "PBEsol": -30.5, "RPBE": -30.1}, {"member": "Bi", "r2SCAN": -28.3, "PBEsol": -29.4, "RPBE": -29.9}]}]}